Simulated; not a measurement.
{"material": "Ama2 Sr₂GeSe₄(100) on Pnma MoO₃(100)", "family": "junctions of semiconductors and insulators", "design": {"substrate": "MoO3", "film": "Sr2GeSe4", "fit": 1}, "method": "One abrupt interface between two stoichiometric slabs in vacuum, at 0 K, with the film strained to the substrate. Indices are on the axes of each space group's standard setting. Each crystal was relaxed beforehand in r²SCAN+rVV10 in VASP. The learned potential PET-MAD ranked its faces and endings, and with D3 chose the arrangement, and but for magnetic metals and some other magnets set the film's thinning and inner displacements and each slab's far face, which DFT holds as they are. r²SCAN+rVV10 in our DFT code (PAW, 480 eV, dipole correction) relaxed up to 6 Å on each side of the interface, and the same atoms of each slab alone, for up to three pairs of endings. The values are those of the pair with the highest work of separation less the cost of its two cuts, which is the potential's less what the bare slabs gain in DFT. Band edges are those of the unstrained bulk crystals in HSE06, plus any spin–orbit shift from r²SCAN in VASP, lined up by the atoms' potentials in each slab's middle, and followed to the interface along any field there.", "check_against_measurements": {"summary": "The valence offsets were compared with published measurements on 103 pairs, whatever face was measured, and the conduction offsets on 40, many of them derived from measured gaps. They were 0.91 and 0.93 eV off (root mean square). Half of the valence offsets were within 0.38 eV, but 19 missed by over 1 eV, and the worst by 3.9 eV. Sorted afterwards, those with a face that is said to be made neutral by a partly filled plane, or with a warning of a field, did no better than predicting no change, and those with a gap of over 6 eV were about 1.2 eV off. The work and the dipole are unchecked. About a fifth of the library was added after this comparison: most of its magnets, ordered alloys and semimetals, every crystal of over 24 atoms, and those with Pr, Nd or a noble gas.", "properties": {"valence offset": {"bar": "missed, with a mean error in a change of 0.92 eV, against a bar of 0.35 and 1.76 for predicting no change", "least_change_taken_as_resolved": "0.95 eV"}, "conduction offset": {"bar": "missed, with a mean error in a change of 0.70 eV, against a bar of 0.35 and 1.42 for predicting no change", "least_change_taken_as_resolved": "0.95 eV"}}}, "warnings": ["Nothing tests how far the two crystals would react in time, or whether this interface could be grown. Other faces, endings or oxygen contents can give very different values."], "caution": "Some of these results are doubtful; see the notes after them.", "substrate": {"formula": "MoO3", "space_group": "Pnma", "lattice_lengths_A": [13.616, 3.687, 3.901], "face": "(100)", "cells_in_the_ending": 1, "outer_planes_before_relaxing": "O, MoO at 1.8 Å, O at 2.2 Å", "on_the_relaxed_bare_face": "each element's outermost atom lies at a depth of 0.0 Å for O and 1.7 Å for Mo", "hse06_gap_eV": 3.2, "r2scan_rvv10_gap_without_spin_orbit_coupling_eV": 2.25, "spin_orbit_coupling_included": true, "bare_ionisation_energy_eV": 9.53, "bare_electron_affinity_eV": 6.32}, "film": {"formula": "Sr2GeSe4", "space_group": "Ama2", "lattice_lengths_A": [10.294, 10.559, 7.439], "face": "(100)", "cells_in_the_ending": 2, "outer_planes_before_relaxing": "Sr, Se₂ at 0.6 Å, Sr₂Ge₂Se₄ at 2.6 Å", "on_the_relaxed_bare_face": "each element's outermost atom lies at a depth of 0.0 Å for Sr, 0.1 Å for Se and 1.9 Å for Ge", "note": "The lattice lengths are the unstrained crystal's, and the bare levels the strained film's.", "hse06_gap_eV": 2.63, "r2scan_rvv10_gap_without_spin_orbit_coupling_eV": 2.13, "spin_orbit_coupling_included": true, "bare_ionisation_energy_eV": 5.38, "bare_electron_affinity_eV": 2.74}, "fit": "2 cells of Sr₂GeSe₄(100) on 6 of MoO₃(100), with [001] along [001], in 86.3 Å² and 200 atoms; the film is strained by +4.9% and +4.8% in the plane and −4.1% along its normal", "values": {"valence_offset_eV": 2.49, "conduction_offset_eV": 1.92, "work_of_separation_J_per_m2": 0.39, "shortest_distance_across_A": 2.58, "interface_dipole_eV": -1.66, "alignment": "staggered (type II), with the lower conduction edge in MoO₃ and the higher valence edge in Sr₂GeSe₄"}, "standard_errors": {}, "definitions": {"valence_offset_eV": "The film's valence edge less the substrate's.", "conduction_offset_eV": "The film's conduction edge less the substrate's.", "work_of_separation_J_per_m2": "The energy to part the interface into two relaxed slabs, with the film still strained.", "shortest_distance_across_A": "The shortest distance between an atom of the substrate and one of the film.", "interface_dipole_eV": "How far joining raises the film's levels against the substrate's, from where a common vacuum level puts them."}, "search": ["the learned potential PET-MAD, with D3's dispersion, relaxed 32 placings, and has a work of separation of 0.55 J/m² for this one", "MoO₃ ends, before relaxing and in one cell of its face, in O, MoO at 1.8 Å, O at 2.2 Å", "Sr₂GeSe₄(100) is made neutral by a partly filled outer plane, and ends, before relaxing and in 2 cells of its face, in Sr, Se₂ at 0.6 Å, Sr₂Ge₂Se₄ at 2.6 Å"], "other_endings": [], "bonding": "shortest distance across 2.58 Å (Sr–O, the film's atom first); contacts within 1.17 times their covalent radii and 0.7 Å of both atoms' shortest: Sr–O 4.6 per nm² at 2.58–2.77 Å", "structure": {"cell_A": [[0.0, 7.803, 0.0], [-11.061, 0.0, 0.0], [0.0, 0.0, 53.76]], "symbols": "O Mo O O O O Mo O O Mo O O O O Mo O O Mo O O O O Mo O O Mo O O O O Mo O O Mo O O O O Mo O O Mo O O O O Mo O O Mo O O O O Mo O O Mo O O O O Mo O O Mo O O O O Mo O O Mo O O O O Mo O O Mo O O O O Mo O O Mo O O O O Mo O O Mo O O O O Mo O O Mo O O O O Mo O O Mo O O O O Mo O O Mo O O O O Mo O O Mo O O O O Mo O O Mo O O O O Mo O Sr Se Se Sr Ge Se Se Sr Ge Se Se Se Se Sr Sr Se Se Sr Ge Se Se Sr Ge Se Se Se Se Sr Sr Se Se Sr Ge Se Se Sr Ge Se Se Se Se Sr Sr Se Se Sr Ge Se Se Sr Ge Se Se Se Se Sr", "substrate_atoms": 144, "positions_from_the_learned_potential_A": [[-6.45, 0.11, 6.7], [-6.45, 0.28, 8.35], [-6.46, 2.02, 8.57], [-4.61, 7.79, 8.9], [-6.46, 3.9, 10.73], [-4.61, 1.88, 11.03], [-4.61, 3.61, 11.26], [-4.61, 3.77, 12.92], [-6.45, 1.82, 13.52], [-6.45, 1.65, 15.19], [-6.45, 3.82, 15.41], [-4.61, 1.95, 15.72], [-6.45, 1.95, 17.54], [-4.61, 0.08, 17.84], [-4.61, 2.25, 18.07], [-4.61, 2.08, 19.73], [-6.45, 0.13, 20.33], [-6.44, 0.29, 21.98], [-6.42, 2.02, 22.25], [-4.61, 7.78, 22.58], [-6.48, 3.88, 24.51], [-4.59, 1.89, 24.78], [-4.62, 3.63, 25.02], [-4.65, 3.77, 26.69], [-6.45, 4.01, 6.7], [-6.45, 4.18, 8.35], [-6.46, 5.92, 8.57], [-4.61, 3.89, 8.9], [-6.46, 0.0, 10.73], [-4.61, 5.78, 11.03], [-4.61, 7.51, 11.26], [-4.61, 7.67, 12.92], [-6.45, 5.72, 13.52], [-6.45, 5.55, 15.19], [-6.45, 7.72, 15.41], [-4.61, 5.85, 15.72], [-6.45, 5.85, 17.54], [-4.61, 3.98, 17.84], [-4.61, 6.15, 18.07], [-4.61, 5.99, 19.73], [-6.45, 4.04, 20.33], [-6.44, 4.19, 21.98], [-6.46, 5.92, 22.24], [-4.61, 3.91, 22.58], [-6.48, 0.02, 24.52], [-4.63, 5.78, 24.8], [-4.62, 7.53, 25.02], [-4.61, 7.71, 26.68], [-2.77, 0.11, 6.7], [-2.77, 0.28, 8.35], [-2.77, 2.02, 8.57], [-0.93, 7.79, 8.9], [-2.77, 3.9, 10.73], [-0.93, 1.88, 11.03], [-0.92, 3.61, 11.26], [-0.92, 3.77, 12.92], [-2.77, 1.82, 13.52], [-2.77, 1.65, 15.19], [-2.77, 3.82, 15.41], [-0.92, 1.95, 15.72], [-2.77, 1.95, 17.54], [-0.92, 0.08, 17.84], [-0.92, 2.25, 18.07], [-0.92, 2.08, 19.73], [-2.77, 0.13, 20.33], [-2.78, 0.28, 21.98], [-2.78, 2.01, 22.25], [-0.94, 7.8, 22.58], [-2.76, 3.91, 24.52], [-0.94, 1.86, 24.73], [-0.92, 3.59, 24.84], [-0.66, 3.86, 26.51], [-2.77, 4.01, 6.7], [-2.77, 4.18, 8.35], [-2.77, 5.92, 8.57], [-0.93, 3.89, 8.9], [-2.77, 0.0, 10.73], [-0.93, 5.78, 11.03], [-0.92, 7.51, 11.26], [-0.92, 7.67, 12.92], [-2.77, 5.72, 13.52], [-2.77, 5.55, 15.19], [-2.77, 7.72, 15.41], [-0.92, 5.85, 15.72], [-2.77, 5.85, 17.54], [-0.92, 3.98, 17.84], [-0.92, 6.15, 18.07], [-0.92, 5.99, 19.73], [-2.77, 4.04, 20.33], [-2.78, 4.19, 21.98], [-2.77, 5.92, 22.24], [-0.95, 3.9, 22.58], [-2.74, 7.77, 24.52], [-0.86, 5.78, 24.66], [-0.89, 7.51, 24.86], [-0.6, 7.64, 26.54], [-10.14, 0.11, 6.7], [-10.14, 0.28, 8.35], [-10.14, 2.02, 8.57], [-8.3, 7.79, 8.9], [-10.14, 3.9, 10.73], [-8.3, 1.88, 11.03], [-8.3, 3.61, 11.26], [-8.3, 3.77, 12.92], [-10.14, 1.82, 13.52], [-10.14, 1.65, 15.19], [-10.14, 3.82, 15.41], [-8.3, 1.95, 15.72], [-10.14, 1.95, 17.54], [-8.3, 0.08, 17.84], [-8.3, 2.25, 18.07], [-8.3, 2.08, 19.73], [-10.14, 0.13, 20.33], [-10.14, 0.3, 21.99], [-10.16, 2.03, 22.2], [-8.28, 0.05, 22.55], [-10.14, 3.86, 24.25], [-8.32, 1.89, 24.95], [-8.32, 3.63, 24.87], [-8.58, 4.13, 26.49], [-10.14, 4.01, 6.7], [-10.14, 4.18, 8.35], [-10.14, 5.92, 8.57], [-8.3, 3.89, 8.9], [-10.14, 0.0, 10.73], [-8.3, 5.78, 11.03], [-8.3, 7.51, 11.26], [-8.3, 7.67, 12.92], [-10.14, 5.72, 13.52], [-10.14, 5.55, 15.19], [-10.14, 7.72, 15.41], [-8.3, 5.85, 15.72], [-10.14, 5.85, 17.54], [-8.3, 3.98, 17.84], [-8.3, 6.15, 18.07], [-8.3, 5.99, 19.73], [-10.14, 4.04, 20.33], [-10.14, 4.19, 21.99], [-10.12, 5.92, 22.22], [-8.28, 3.85, 22.59], [-10.12, 0.05, 24.28], [-8.31, 5.8, 24.48], [-8.32, 7.48, 24.88], [-8.6, 7.37, 26.56], [-4.64, 0.88, 47.06], [-6.87, 6.53, 46.8], [-1.71, 1.88, 46.98], [-2.13, 4.31, 44.98], [-6.93, 4.76, 45.2], [-3.53, 7.05, 44.95], [-5.07, 3.21, 45.19], [-8.39, 0.51, 44.69], [-1.47, 0.46, 45.12], [-8.87, 3.47, 45.48], [-10.88, 6.59, 45.32], [-7.0, 5.89, 43.13], [-1.23, 1.86, 43.21], [-4.38, 1.1, 42.66], [-9.87, 4.75, 42.77], [-1.84, 5.9, 42.09], [-7.38, 2.0, 42.09], [-6.36, 4.4, 40.2], [-1.81, 4.5, 40.2], [-5.24, 7.24, 40.2], [-3.53, 2.84, 40.19], [-0.83, 0.49, 40.2], [-7.34, 0.6, 40.2], [-10.77, 3.34, 40.2], [-9.06, 6.74, 40.19], [-1.84, 5.9, 38.3], [-7.38, 2.0, 38.3], [-4.33, 1.0, 37.73], [-9.86, 4.91, 37.73], [-6.81, 5.9, 37.16], [-1.28, 2.0, 37.16], [-2.28, 4.4, 35.26], [-6.83, 4.51, 35.26], [-3.4, 7.26, 35.26], [-5.11, 2.84, 35.26], [-7.81, 0.5, 35.26], [-1.3, 0.61, 35.26], [-8.93, 3.36, 35.26], [-10.64, 6.74, 35.26], [-6.81, 5.9, 33.36], [-1.28, 2.0, 33.36], [-4.42, 0.86, 32.68], [-9.85, 4.77, 32.65], [-1.78, 5.76, 32.41], [-7.34, 1.94, 32.38], [-6.1, 4.32, 30.48], [-1.84, 4.49, 30.39], [-5.42, 7.31, 30.09], [-3.44, 2.74, 30.34], [-0.94, 0.57, 30.55], [-7.44, 0.68, 30.36], [-10.79, 3.4, 30.03], [-9.22, 6.88, 30.41], [-2.19, 6.12, 28.78], [-7.75, 2.32, 28.76], [-10.3, 5.59, 27.75]], "relaxed_positions_A": [[-6.45, 0.11, 6.7], [-6.45, 0.28, 8.35], [-6.46, 2.02, 8.57], [-4.61, 7.79, 8.9], [-6.46, 3.9, 10.73], [-4.61, 1.88, 11.03], [-4.61, 3.61, 11.26], [-4.61, 3.77, 12.92], [-6.45, 1.82, 13.52], [-6.45, 1.65, 15.19], [-6.45, 3.82, 15.41], [-4.61, 1.95, 15.72], [-6.45, 1.95, 17.54], [-4.61, 0.08, 17.84], [-4.61, 2.25, 18.07], [-4.61, 2.08, 19.73], [-6.45, 0.13, 20.33], [-6.44, 0.3, 21.99], [-6.42, 2.04, 22.21], [-4.6, 7.81, 22.54], [-6.47, 3.87, 24.36], [-4.6, 1.9, 24.73], [-4.62, 3.67, 24.95], [-4.67, 3.8, 26.61], [-6.45, 4.01, 6.7], [-6.45, 4.18, 8.35], [-6.46, 5.92, 8.57], [-4.61, 3.89, 8.9], [-6.46, 0.0, 10.73], [-4.61, 5.78, 11.03], [-4.61, 7.51, 11.26], [-4.61, 7.67, 12.92], [-6.45, 5.72, 13.52], [-6.45, 5.55, 15.19], [-6.45, 7.72, 15.41], [-4.61, 5.85, 15.72], [-6.45, 5.85, 17.54], [-4.61, 3.98, 17.84], [-4.61, 6.15, 18.07], [-4.61, 5.99, 19.73], [-6.45, 4.04, 20.33], [-6.44, 4.2, 21.99], [-6.46, 5.93, 22.21], [-4.61, 3.92, 22.53], [-6.48, 0.01, 24.4], [-4.64, 5.8, 24.73], [-4.61, 7.57, 24.95], [-4.6, 7.7, 26.61], [-2.77, 0.11, 6.7], [-2.77, 0.28, 8.35], [-2.77, 2.02, 8.57], [-0.93, 7.79, 8.9], [-2.77, 3.9, 10.73], [-0.93, 1.88, 11.03], [-0.92, 3.61, 11.26], [-0.92, 3.77, 12.92], [-2.77, 1.82, 13.52], [-2.77, 1.65, 15.19], [-2.77, 3.82, 15.41], [-0.92, 1.95, 15.72], [-2.77, 1.95, 17.54], [-0.92, 0.08, 17.84], [-0.92, 2.25, 18.07], [-0.92, 2.08, 19.73], [-2.77, 0.13, 20.33], [-2.77, 0.3, 21.99], [-2.77, 2.03, 22.22], [-0.93, 7.81, 22.54], [-2.76, 3.9, 24.4], [-0.95, 1.88, 24.68], [-0.92, 3.64, 24.82], [-0.68, 3.83, 26.49], [-2.77, 4.01, 6.7], [-2.77, 4.18, 8.35], [-2.77, 5.92, 8.57], [-0.93, 3.89, 8.9], [-2.77, 0.0, 10.73], [-0.93, 5.78, 11.03], [-0.92, 7.51, 11.26], [-0.92, 7.67, 12.92], [-2.77, 5.72, 13.52], [-2.77, 5.55, 15.19], [-2.77, 7.72, 15.41], [-0.92, 5.85, 15.72], [-2.77, 5.85, 17.54], [-0.92, 3.98, 17.84], [-0.92, 6.15, 18.07], [-0.92, 5.99, 19.73], [-2.77, 4.04, 20.33], [-2.78, 4.2, 21.99], [-2.77, 5.93, 22.21], [-0.93, 3.93, 22.54], [-2.75, 7.76, 24.42], [-0.85, 5.8, 24.69], [-0.89, 7.57, 24.85], [-0.59, 7.7, 26.52], [-10.14, 0.11, 6.7], [-10.14, 0.28, 8.35], [-10.14, 2.02, 8.57], [-8.3, 7.79, 8.9], [-10.14, 3.9, 10.73], [-8.3, 1.88, 11.03], [-8.3, 3.61, 11.26], [-8.3, 3.77, 12.92], [-10.14, 1.82, 13.52], [-10.14, 1.65, 15.19], [-10.14, 3.82, 15.41], [-8.3, 1.95, 15.72], [-10.14, 1.95, 17.54], [-8.3, 0.08, 17.84], [-8.3, 2.25, 18.07], [-8.3, 2.08, 19.73], [-10.14, 0.13, 20.33], [-10.13, 0.32, 21.99], [-10.17, 2.05, 22.18], [-8.28, 0.07, 22.51], [-10.13, 3.84, 24.22], [-8.31, 1.89, 24.91], [-8.31, 3.64, 24.82], [-8.54, 4.12, 26.44], [-10.14, 4.01, 6.7], [-10.14, 4.18, 8.35], [-10.14, 5.92, 8.57], [-8.3, 3.89, 8.9], [-10.14, 0.0, 10.73], [-8.3, 5.78, 11.03], [-8.3, 7.51, 11.26], [-8.3, 7.67, 12.92], [-10.14, 5.72, 13.52], [-10.14, 5.55, 15.19], [-10.14, 7.72, 15.41], [-8.3, 5.85, 15.72], [-10.14, 5.85, 17.54], [-8.3, 3.98, 17.84], [-8.3, 6.15, 18.07], [-8.3, 5.99, 19.73], [-10.14, 4.04, 20.33], [-10.14, 4.21, 21.99], [-10.12, 5.94, 22.19], [-8.29, 3.87, 22.54], [-10.11, 0.02, 24.25], [-8.3, 5.8, 24.45], [-8.31, 7.5, 24.86], [-8.55, 7.35, 26.53], [-4.68, 0.88, 46.91], [-6.91, 6.53, 46.65], [-1.75, 1.88, 46.84], [-2.17, 4.31, 44.83], [-6.96, 4.76, 45.05], [-3.57, 7.05, 44.8], [-5.11, 3.21, 45.04], [-8.43, 0.51, 44.54], [-1.51, 0.46, 44.97], [-8.91, 3.47, 45.33], [-10.92, 6.59, 45.17], [-7.04, 5.89, 42.98], [-1.27, 1.86, 43.06], [-4.42, 1.1, 42.52], [-9.91, 4.75, 42.62], [-1.88, 5.9, 41.94], [-7.41, 2.0, 41.94], [-6.4, 4.4, 40.05], [-1.85, 4.5, 40.05], [-5.28, 7.24, 40.05], [-3.56, 2.84, 40.05], [-0.87, 0.49, 40.05], [-7.38, 0.6, 40.05], [-10.81, 3.34, 40.05], [-9.09, 6.74, 40.05], [-1.88, 5.9, 38.16], [-7.41, 2.0, 38.16], [-4.36, 1.0, 37.58], [-9.9, 4.91, 37.58], [-6.85, 5.9, 37.01], [-1.32, 2.0, 37.01], [-2.32, 4.4, 35.12], [-6.87, 4.51, 35.11], [-3.44, 7.26, 35.11], [-5.14, 2.84, 35.11], [-7.85, 0.5, 35.12], [-1.34, 0.61, 35.11], [-8.97, 3.36, 35.11], [-10.67, 6.74, 35.11], [-6.85, 5.9, 33.21], [-1.32, 2.0, 33.21], [-4.4, 0.91, 32.59], [-9.91, 4.84, 32.58], [-1.87, 5.79, 32.21], [-7.37, 1.97, 32.23], [-6.15, 4.31, 30.43], [-1.87, 4.49, 30.22], [-5.44, 7.31, 29.97], [-3.48, 2.73, 30.12], [-1.03, 0.61, 30.37], [-7.46, 0.69, 30.25], [-10.78, 3.42, 29.94], [-9.28, 6.94, 30.28], [-2.18, 6.09, 28.55], [-7.54, 2.24, 28.51], [-10.29, 5.59, 27.69]], "largest_force_eV_per_A": 0.056}, "notes_on_the_results": {"warnings": ["Sr₂GeSe₄'s bare levels, and so the dipole, are those of its partly filled plane, and may be far from a real surface's. So may the line-up, where the crystals hardly bond.", "The joined cell has next to no gap in r²SCAN, so the offsets depend on how the states there are filled."]}, "run_times": ["structure search with the learned potential PET-MAD and D3 (200 atoms): 642 s on 16 vCPUs (AMD EPYC).", "r²SCAN+rVV10 potentials and edges of a bulk crystal in our DFT code, 2 runs (14 to 16 atoms): 6 to 10 s each on 16 vCPUs (AMD EPYC).", "HSE06 band edges of a bulk crystal in our DFT code, 2 runs (14 to 16 atoms): 13 to 34 s each on 16 vCPUs (AMD EPYC, Intel Xeon).", "r²SCAN+rVV10 relaxation of a slab in our DFT code, 4 runs (56 to 200 atoms): 62 to 3,890 s each on 16 vCPUs (AMD EPYC, Intel Xeon).", "r²SCAN+rVV10 single point of a slab in our DFT code, 3 runs (56 to 200 atoms): 60 to 331 s each on 16 vCPUs (AMD EPYC)."]}